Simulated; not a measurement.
{"formula": "Sc2AgS", "space_group": "Cmcm", "property": "plasma frequency and Fermi velocity", "method": {"name": "r²SCAN", "program": "The DFT code and BoltzTraP2 26.3.1", "known_error": "In our tests on 28 metals, its plasma frequencies missed the measured ones by 13% in the median and were mostly too high, most of all in the magnets Fe and FeSn, at 1.7 and 2.6 times the measured."}, "notes": ["BoltzTraP2 interpolated the bands from 1584 irreducible k-points. The sums over the Fermi surface are at 300 K, without spin–orbit coupling. The plasma frequency is Drude's, unscreened. All electrons are taken to have one mean free path λ, which isn't calculated. Correlations that make electrons heavier are left out."], "structure": {"cell": {"a": 3.692, "b": 21.669, "c": 3.863}, "sites": [["Sc", "4c", 0, 0.0768, 0.25], ["Sc", "4c", 0, 0.3119, 0.25], ["Ag", "4c", 0, 0.4551, 0.25], ["S", "4c", 0, 0.1938, 0.25]], "relaxed_in": "r²SCAN", "starting_structure": "a guess, made by putting other elements into a known structure and scaling its cell"}, "values": {"plasma_frequency_eV": 3.48, "rms_fermi_velocity_1e5_m_per_s": 4.25, "resistivity_times_mean_free_path_1e-16_ohm_m2": 18.1, "lowest_plasma_frequency_eV": 1.9, "highest_plasma_frequency_eV": 4.16, "resistivity_times_mean_free_path_along_best_axis_1e-16_ohm_m2": 12.7, "resistivity_times_mean_free_path_along_worst_axis_1e-16_ohm_m2": 51.3}, "ground_state": {"method": "r²SCAN", "program": "dft", "energy_above_hull_meV_per_atom": 45, "magnetic_order": "none"}, "notes_on_the_results": {"notes": ["The plasma frequency is 4.16 eV along a, 3.93 along c and 1.90 along b, with a root mean square of 3.48. On their own k-mesh, these sums have 0.50 states per eV and atom at the Fermi level.", "The resistivity times λ is 12.7 × 10⁻¹⁶ Ω m² along a, 14.8 along c and 51.3 along b, with a harmonic mean of 18.1."]}, "run_times": {"this_property": ["r²SCAN single point with band energies (8 atoms, 384 k-points, bands at 108 k-points): 14 s on 4 vCPUs (AMD EPYC).", "r²SCAN single point with band energies, 6 runs (8 atoms, 384 k-points): from 8 s (bands at 265 k-points) to 20 s (bands at 1,584 k-points) on 16 vCPUs (AMD EPYC), summing to 75 s.", "BoltzTraP2, band interpolation and Boltzmann transport, 4 runs (8 atoms, 5 bands): from 3 s (108 irreducible k-points) to 15 s (1,584 irreducible k-points) on 4 vCPUs (AMD EPYC), summing to 25 s.", "Together these used 23 vCPU-minutes."]}}